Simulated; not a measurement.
{"material": "I-42m Zr₃GeO₈(001) on R-3m BaTiF₆(10-10)", "family": "junctions of semiconductors and insulators", "design": {"substrate": "BaTiF6", "film": "Zr3GeO8", "fit": 1}, "method": "One abrupt interface between two stoichiometric slabs in vacuum, at 0 K, with the film strained to the substrate. Indices are on the axes of each space group's standard setting. Each crystal was relaxed beforehand in r²SCAN+rVV10 in VASP. The learned potential PET-MAD ranked its faces and endings, and with D3 chose the arrangement, and but for magnetic metals and some other magnets set the film's thinning and inner displacements and each slab's far face, which DFT holds as they are. r²SCAN+rVV10 in our DFT code (PAW, 480 eV, dipole correction) relaxed up to 6 Å on each side of the interface, and the same atoms of each slab alone, for up to three pairs of endings. The values are those of the pair with the highest work of separation less the cost of its two cuts, which is the potential's less what the bare slabs gain in DFT. Band edges are those of the unstrained bulk crystals in HSE06, plus any spin–orbit shift from r²SCAN in VASP, lined up by the atoms' potentials in each slab's middle, and followed to the interface along any field there.", "check_against_measurements": {"summary": "The valence offsets were compared with published measurements on 103 pairs, whatever face was measured, and the conduction offsets on 40, many of them derived from measured gaps. They were 0.91 and 0.93 eV off (root mean square). Half of the valence offsets were within 0.38 eV, but 19 missed by over 1 eV, and the worst by 3.9 eV. Sorted afterwards, those with a face that is said to be made neutral by a partly filled plane, or with a warning of a field, did no better than predicting no change, and those with a gap of over 6 eV were about 1.2 eV off. The work and the dipole are unchecked. About a fifth of the library was added after this comparison: most of its magnets, ordered alloys and semimetals, every crystal of over 24 atoms, and those with Pr, Nd or a noble gas.", "properties": {"valence offset": {"bar": "missed, with a mean error in a change of 0.92 eV, against a bar of 0.35 and 1.76 for predicting no change", "least_change_taken_as_resolved": "0.95 eV"}, "conduction offset": {"bar": "missed, with a mean error in a change of 0.70 eV, against a bar of 0.35 and 1.42 for predicting no change", "least_change_taken_as_resolved": "0.95 eV"}}}, "known_limit": "Our DFT code often warns that a k-mesh, which is shifted off Γ, lacks the crystal's symmetry. For 107 bulk crystals with that warning, the HSE06 gaps were within 0.1 eV of VASP's. Its effect on the slabs is untested.", "warnings": ["Nothing tests how far the two crystals would react in time, or whether this interface could be grown. Other faces, endings or oxygen contents can give very different values."], "caution": "Some of these results are doubtful; see the notes after them.", "substrate": {"formula": "BaTiF6", "space_group": "R-3m", "lattice_lengths_A": [7.346, 7.346, 7.177], "face": "(10-10)", "cells_in_the_ending": 1, "outer_planes_before_relaxing": "F, F₂ at 0.7 Å, BaTi at 1.5 Å, F₃ at 2.2 Å (the cut goes through a plane of F₃, and leaves it partly filled, with F)", "on_the_relaxed_bare_face": "each element's outermost atom lies at a depth of 0.0 Å for F, 1.3 Å for Ti and 1.6 Å for Ba", "hse06_gap_eV": 6.64, "r2scan_rvv10_gap_without_spin_orbit_coupling_eV": 4.98, "spin_orbit_coupling_included": true, "bare_ionisation_energy_eV": 10.59, "bare_electron_affinity_eV": 3.95}, "film": {"formula": "Zr3GeO8", "space_group": "I-42m", "lattice_lengths_A": [5.009, 5.009, 10.454], "face": "(001)", "cells_in_the_ending": 1, "outer_planes_before_relaxing": "O₂, Zr₂ at 1.0 Å, O₂ at 1.9 Å, O₂ at 2.6 Å", "on_the_relaxed_bare_face": "each element's outermost atom lies at a depth of 0.0 Å for O, 0.9 Å for Zr and 3.6 Å for Ge", "note": "The lattice lengths are the unstrained crystal's, and the bare levels the strained film's.", "hse06_gap_eV": 5.72, "r2scan_rvv10_gap_without_spin_orbit_coupling_eV": 4.58, "spin_orbit_coupling_included": true, "bare_ionisation_energy_eV": 8.75, "bare_electron_affinity_eV": 3.03}, "fit": "2 cells of Zr₃GeO₈(001) on 1 of BaTiF₆(10-10), with [110] along [0001], in 52.7 Å² and 168 atoms; the film is strained by +3.7% and +1.3% in the plane and −1.4% along its normal", "values": {"valence_offset_eV": 2.09, "conduction_offset_eV": 1.17, "work_of_separation_J_per_m2": 1.18, "shortest_distance_across_A": 1.93, "interface_dipole_eV": 0.25, "alignment": "staggered (type II), with the lower conduction edge in BaTiF₆ and the higher valence edge in Zr₃GeO₈"}, "standard_errors": {"valence_offset_eV": 0.07, "conduction_offset_eV": 0.07, "interface_dipole_eV": 0.07}, "definitions": {"valence_offset_eV": "The film's valence edge less the substrate's.", "conduction_offset_eV": "The film's conduction edge less the substrate's.", "work_of_separation_J_per_m2": "The energy to part the interface into two relaxed slabs, with the film still strained.", "shortest_distance_across_A": "The shortest distance between an atom of the substrate and one of the film.", "interface_dipole_eV": "How far joining raises the film's levels against the substrate's, from where a common vacuum level puts them.", "standard_errors": "Rough allowances for tied endings, a field in a slab, charge in r²SCAN's bands or a semimetal's gap on the k-mesh. They aren't statistical, and leave out the method's own error."}, "search": ["the learned potential PET-MAD, with D3's dispersion, relaxed 32 placings of 2 pairs of endings, and has a work of separation of 1.22 J/m² for this one", "BaTiF₆ ends, before relaxing and in one cell of its face, in F, F₂ at 0.7 Å, BaTi at 1.5 Å, F₃ at 2.2 Å (the cut goes through a plane of F₃, and leaves it partly filled, with F)", "Zr₃GeO₈ ends, before relaxing and in one cell of its face, in O₂, Zr₂ at 1.0 Å, O₂ at 1.9 Å, O₂ at 2.6 Å"], "other_endings": ["in the same DFT with Zr₃GeO₈ ending in O₂, ZrGe at 0.9 Å, O₂ at 1.9 Å, O₂ at 2.6 Å, which ranks 0.12 J/m² behind: valence offset +1.93 eV, conduction offset +1.01 eV, dipole +0.07 eV and work of separation 0.85 J/m², with a bare ionisation energy of 8.74 eV for Zr₃GeO₈ and O–Ti nearest across (its joined cell's furthest atom, of F, moved 0.74 Å; less sure, for a field in a slab)"], "bonding": "shortest distance across 1.93 Å (O–Ti, the film's atom first); contacts within 1.17 times their covalent radii and 0.7 Å of both atoms' shortest: O–Ti 3.8 per nm² at 1.93–2.01 Å, Zr–F 11.4 per nm² at 2.23–2.48 Å", "structure": {"cell_A": [[7.177, 0.0, 0.0], [0.0, 7.346, 0.0], [0.0, 0.0, 53.76]], "symbols": "F F F Ba Ti F F F F F F Ba Ti F F F F F F Ba Ti F F F F F F Ba Ti F F F F F F Ba Ti F F F F F F Ba Ti F F F F F F Ba Ti F F F F F F Ba Ti F F F F F F Ba Ti F F F O O Zr Ge O O O O Zr Zr O O O O Zr Ge O O O O Zr Zr O O O O Zr Ge O O O O Zr Zr O O O O Zr Ge O O O O Zr Zr O O O O Zr Ge O O O O Zr Zr O O O O Zr Ge O O O O Zr Zr O O O O Zr Ge O O O O Zr Zr O O O O Zr Ge O O O O Zr Zr O O", "substrate_atoms": 72, "positions_from_the_learned_potential_A": [[4.72, 0.0, 6.78], [7.17, 1.25, 7.44], [0.01, 6.11, 7.44], [2.39, 0.0, 8.39], [6.0, 0.0, 8.11], [7.14, 3.68, 8.95], [4.88, 6.01, 8.92], [4.88, 1.34, 8.92], [2.31, 4.94, 9.48], [2.31, 2.41, 9.48], [7.06, 0.0, 9.7], [4.8, 3.68, 10.36], [1.18, 3.68, 10.3], [2.44, 0.0, 11.02], [0.13, 2.38, 11.14], [0.13, 4.97, 11.14], [4.7, 1.29, 11.75], [4.7, 6.06, 11.75], [2.38, 3.68, 11.75], [7.16, 0.0, 12.44], [3.59, 7.35, 12.52], [4.85, 3.67, 13.13], [2.46, 6.05, 13.25], [2.46, 1.29, 13.25], [7.11, 4.97, 13.88], [7.11, 2.38, 13.88], [4.72, 7.35, 14.0], [2.39, 3.67, 14.62], [5.98, 3.67, 14.62], [0.07, 7.35, 15.25], [4.85, 2.38, 15.37], [4.85, 4.97, 15.37], [2.33, 1.29, 16.0], [2.33, 6.05, 16.0], [7.11, 3.67, 16.12], [4.78, 7.35, 16.74], [1.2, 7.35, 16.74], [2.46, 3.67, 17.37], [0.07, 6.05, 17.49], [0.07, 1.29, 17.49], [4.72, 4.97, 18.12], [4.72, 2.38, 18.12], [2.33, 7.35, 18.24], [0.0, 3.67, 18.87], [3.59, 3.67, 18.87], [4.85, 7.35, 19.49], [2.46, 2.38, 19.61], [2.46, 4.97, 19.61], [7.11, 1.29, 20.24], [7.11, 6.05, 20.24], [4.72, 3.67, 20.36], [2.42, 7.34, 21.0], [6.0, 7.34, 20.96], [0.03, 3.72, 21.65], [4.91, 6.07, 21.81], [4.92, 1.27, 21.81], [2.23, 5.01, 22.41], [2.27, 2.36, 22.36], [0.07, 7.32, 22.38], [4.71, 3.68, 23.28], [1.16, 3.66, 23.14], [2.31, 0.03, 24.35], [7.16, 2.36, 23.82], [7.14, 4.87, 23.98], [4.57, 1.28, 24.71], [4.55, 6.15, 24.75], [2.32, 3.66, 24.55], [6.92, 7.32, 24.93], [3.48, 0.08, 25.83], [3.33, 5.57, 26.68], [3.26, 1.96, 26.55], [6.97, 1.89, 26.61], [3.35, 1.96, 46.98], [3.36, 5.33, 46.98], [3.36, 7.31, 46.07], [3.36, 3.64, 46.33], [1.8, 3.64, 45.37], [4.91, 3.64, 45.38], [3.36, 5.92, 44.43], [3.35, 1.36, 44.43], [5.15, 5.48, 43.55], [1.56, 5.48, 43.56], [1.97, 3.65, 42.66], [4.73, 3.64, 42.66], [3.37, 5.77, 41.91], [3.34, 1.52, 41.91], [3.36, 3.65, 40.97], [3.36, 7.32, 41.0], [5.43, 3.63, 40.05], [1.28, 3.67, 40.05], [3.35, 2.23, 39.33], [3.36, 5.07, 39.34], [1.56, 5.49, 38.38], [5.15, 5.49, 38.38], [5.55, 3.65, 37.47], [1.16, 3.64, 37.47], [3.37, 2.1, 36.75], [3.34, 5.2, 36.75], [3.36, 7.32, 35.81], [3.36, 3.65, 35.84], [1.84, 3.63, 34.89], [4.87, 3.67, 34.89], [3.35, 5.91, 34.18], [3.36, 1.39, 34.18], [5.15, 5.49, 33.23], [1.56, 5.49, 33.23], [1.95, 3.64, 32.32], [4.77, 3.64, 32.3], [3.35, 5.76, 31.65], [3.35, 1.52, 31.59], [3.35, 3.61, 30.68], [3.36, 7.29, 30.72], [5.46, 3.68, 29.72], [1.28, 3.62, 29.78], [3.38, 2.28, 29.0], [3.36, 5.08, 29.15], [1.67, 5.62, 28.15], [5.07, 5.53, 28.17], [5.33, 3.88, 27.14], [1.31, 3.92, 27.23], [6.94, 5.63, 46.98], [6.94, 1.65, 46.98], [6.94, 3.64, 46.07], [6.94, 7.31, 46.33], [5.39, 7.32, 45.37], [1.32, 7.31, 45.38], [6.95, 2.25, 44.43], [6.94, 5.04, 44.43], [1.56, 1.81, 43.55], [5.15, 1.81, 43.56], [5.56, 7.33, 42.66], [1.15, 7.32, 42.66], [6.96, 2.1, 41.91], [6.92, 5.2, 41.91], [6.95, 7.32, 40.97], [6.94, 3.65, 41.0], [1.84, 7.3, 40.05], [4.87, 7.34, 40.05], [6.94, 5.91, 39.33], [6.95, 1.39, 39.34], [5.15, 1.81, 38.38], [1.56, 1.81, 38.38], [1.96, 7.32, 37.47], [4.74, 7.32, 37.47], [6.96, 5.77, 36.75], [6.92, 1.52, 36.75], [6.95, 3.65, 35.81], [6.94, 7.32, 35.84], [5.43, 7.3, 34.89], [1.28, 7.34, 34.89], [6.94, 2.23, 34.18], [6.95, 5.07, 34.18], [1.56, 1.81, 33.23], [5.15, 1.81, 33.23], [5.56, 7.33, 32.32], [1.15, 7.33, 32.31], [6.93, 2.09, 31.6], [6.95, 5.22, 31.54], [6.94, 0.02, 30.61], [6.95, 3.64, 30.71], [1.85, 7.26, 29.77], [4.87, 7.24, 29.8], [6.95, 6.0, 28.84], [6.94, 1.49, 29.02], [5.22, 2.1, 28.01], [1.51, 2.13, 28.0], [1.83, 0.06, 26.98], [4.93, 0.08, 27.1]], "relaxed_positions_A": [[4.72, 0.0, 6.78], [7.17, 1.25, 7.44], [0.01, 6.11, 7.44], [2.39, 0.0, 8.39], [6.0, 0.0, 8.11], [7.14, 3.68, 8.95], [4.88, 6.01, 8.92], [4.88, 1.34, 8.92], [2.31, 4.94, 9.48], [2.31, 2.41, 9.48], [7.06, 0.0, 9.7], [4.8, 3.68, 10.36], [1.18, 3.68, 10.3], [2.44, 0.0, 11.02], [0.13, 2.38, 11.14], [0.13, 4.97, 11.14], [4.7, 1.29, 11.75], [4.7, 6.06, 11.75], [2.38, 3.68, 11.75], [7.16, 0.0, 12.44], [3.59, 7.35, 12.52], [4.85, 3.67, 13.13], [2.46, 6.05, 13.25], [2.46, 1.29, 13.25], [7.11, 4.97, 13.88], [7.11, 2.38, 13.88], [4.72, 7.35, 14.0], [2.39, 3.67, 14.62], [5.98, 3.67, 14.62], [0.07, 7.35, 15.25], [4.85, 2.38, 15.37], [4.85, 4.97, 15.37], [2.33, 1.29, 16.0], [2.33, 6.05, 16.0], [7.11, 3.67, 16.12], [4.78, 7.35, 16.74], [1.2, 7.35, 16.74], [2.46, 3.67, 17.37], [0.07, 6.05, 17.49], [0.07, 1.29, 17.49], [4.72, 4.97, 18.12], [4.72, 2.38, 18.12], [2.33, 7.35, 18.24], [0.0, 3.67, 18.87], [3.59, 3.67, 18.87], [4.85, 7.35, 19.49], [2.46, 2.38, 19.61], [2.46, 4.97, 19.61], [7.11, 1.29, 20.24], [7.11, 6.05, 20.24], [4.72, 3.67, 20.36], [2.42, 7.34, 21.02], [5.99, 7.34, 20.96], [0.05, 3.72, 21.62], [4.9, 6.07, 21.79], [4.91, 1.28, 21.8], [2.24, 5.02, 22.4], [2.27, 2.37, 22.35], [0.05, 7.32, 22.39], [4.71, 3.68, 23.29], [1.16, 3.66, 23.13], [2.31, 0.05, 24.31], [7.16, 2.35, 23.79], [7.14, 4.88, 23.96], [4.58, 1.28, 24.68], [4.54, 6.16, 24.7], [2.32, 3.66, 24.54], [6.92, 7.33, 24.94], [3.48, 0.08, 25.8], [3.33, 5.57, 26.64], [3.25, 1.96, 26.5], [6.96, 1.9, 26.59], [3.35, 1.95, 46.95], [3.35, 5.33, 46.95], [3.36, 7.31, 46.04], [3.36, 3.64, 46.3], [1.8, 3.64, 45.34], [4.91, 3.64, 45.35], [3.36, 5.92, 44.4], [3.35, 1.36, 44.4], [5.15, 5.48, 43.52], [1.56, 5.48, 43.53], [1.97, 3.65, 42.63], [4.73, 3.64, 42.63], [3.37, 5.77, 41.88], [3.34, 1.52, 41.88], [3.36, 3.65, 40.94], [3.36, 7.32, 40.97], [5.43, 3.63, 40.02], [1.28, 3.67, 40.02], [3.35, 2.23, 39.3], [3.36, 5.07, 39.31], [1.56, 5.49, 38.36], [5.15, 5.49, 38.35], [5.55, 3.65, 37.44], [1.16, 3.64, 37.44], [3.37, 2.1, 36.72], [3.34, 5.2, 36.72], [3.36, 7.32, 35.78], [3.36, 3.65, 35.81], [1.84, 3.63, 34.86], [4.87, 3.67, 34.86], [3.35, 5.91, 34.15], [3.36, 1.39, 34.15], [5.15, 5.49, 33.2], [1.56, 5.49, 33.2], [1.95, 3.64, 32.29], [4.78, 3.64, 32.27], [3.35, 5.75, 31.61], [3.36, 1.52, 31.55], [3.35, 3.61, 30.66], [3.36, 7.29, 30.69], [5.47, 3.67, 29.7], [1.29, 3.62, 29.75], [3.38, 2.28, 28.97], [3.36, 5.07, 29.11], [1.67, 5.61, 28.12], [5.08, 5.53, 28.14], [5.32, 3.87, 27.12], [1.33, 3.9, 27.2], [6.94, 5.63, 46.95], [6.94, 1.65, 46.95], [6.94, 3.64, 46.04], [6.94, 7.31, 46.3], [5.39, 7.32, 45.34], [1.32, 7.31, 45.35], [6.94, 2.25, 44.4], [6.94, 5.04, 44.4], [1.56, 1.81, 43.52], [5.15, 1.81, 43.53], [5.56, 7.33, 42.63], [1.15, 7.32, 42.63], [6.96, 2.1, 41.88], [6.92, 5.2, 41.88], [6.95, 7.32, 40.94], [6.94, 3.65, 40.97], [1.84, 7.3, 40.02], [4.87, 7.34, 40.02], [6.94, 5.91, 39.3], [6.95, 1.39, 39.31], [5.15, 1.81, 38.36], [1.56, 1.81, 38.35], [1.96, 7.32, 37.44], [4.74, 7.32, 37.44], [6.96, 5.77, 36.72], [6.92, 1.52, 36.72], [6.95, 3.65, 35.78], [6.94, 7.32, 35.81], [5.43, 7.3, 34.86], [1.28, 7.34, 34.86], [6.94, 2.23, 34.15], [6.95, 5.07, 34.15], [1.56, 1.81, 33.2], [5.15, 1.81, 33.2], [5.56, 7.33, 32.28], [1.16, 7.33, 32.27], [6.93, 2.09, 31.57], [6.95, 5.22, 31.51], [6.94, 0.02, 30.58], [6.96, 3.64, 30.68], [1.86, 7.26, 29.73], [4.87, 7.25, 29.75], [6.95, 5.99, 28.8], [6.95, 1.48, 29.0], [5.23, 2.1, 27.99], [1.52, 2.11, 27.98], [1.83, 0.06, 26.95], [4.94, 0.08, 27.06]], "largest_force_eV_per_A": 0.027}, "notes_on_the_results": {"warnings": ["BaTiF₆'s bare levels, and so the dipole, are those of its partly filled plane, and may be far from a real surface's. So may the line-up, where the crystals hardly bond.", "The slab of Zr₃GeO₈ carries a field, by which its levels are put 0.44 eV lower at the interface than in its middle. The values are less sure for that.", "In the slab of Zr₃GeO₈, the elements' potentials have shifted from the bulk's by amounts that differ by 0.39 eV, and their mean places its edges.", "The joined cell has rearranged, moving an atom of F in BaTiF₆ by 2.9 Å, and another search could end elsewhere.", "The crystals have begun to react or mix, and the values include that. These atoms have lost at least half of their shortest bonds to their own crystal, and are bonded to the other: 1 F of BaTiF₆ (from Ti to Zr)."]}, "run_times": ["structure search with the learned potential PET-MAD and D3 (168 atoms): 519 s on 16 vCPUs (AMD EPYC).", "r²SCAN+rVV10 potentials and edges of a bulk crystal in our DFT code, 2 runs (8 to 12 atoms): 5 to 9 s each on 16 vCPUs (AMD EPYC, Intel Xeon).", "HSE06 band edges of a bulk crystal in our DFT code, 2 runs (8 to 12 atoms): 7 to 13 s each on 16 vCPUs (AMD EPYC).", "r²SCAN+rVV10 relaxation of a slab in our DFT code, 5 runs (72 to 168 atoms): 26 to 284 s each on 16 vCPUs (AMD EPYC).", "r²SCAN+rVV10 single point of a slab in our DFT code, 5 runs (72 to 168 atoms): 46 to 225 s each on 16 vCPUs (AMD EPYC, Intel Xeon)."]}